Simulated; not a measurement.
{"series": "A film of wurtzite Al₀.₆₇Sc₀.₃₃N (0001), 8 cation planes thick, at the polar bulk's lattice, between Ir(111) electrodes, polarised upwards, with one N vacancy", "what_changes": "the defect's depth, from the bottom", "about": "These values are gathered from the members' own records, and the series may have further members that aren't given here. A pair of members is compared in the methods that have both. The methods disagree on it if two put it in opposite orders, each by more than any stated margin, and it's otherwise too close to tell if one is within that margin. Signs are counted likewise. A percentage is null where the mean size is within the margin. Agreement between methods doesn't show that they're right.", "quantities": [{"quantity": "the energy to make the defect, in eV, against half of N₂", "methods_and_checks": ["Each is a shorted, periodic stack at 0 K, relaxed in r²SCAN+rVV10 in VASP from one domain, with interfaces that the learned potential PET-MAD proposed. The other methods are single points on that structure. The electrodes are strained onto the film, by amounts and in cells that can differ between members. An alloy is one ordered arrangement. A stack with an electrode of pure Fe, Co or Ni has collinear spin, and any other has no spin, even if it's magnetic. A defect can trade electrons with the electrodes, and a charged one is then a sheet of charge, which can cost more than a dilute one would. These energies have no measured values to be checked against. Faces of nearly the same energy can have very different barriers, and the search can miss a lower one. Between HfO₂, Hf₀.₅Zr₀.₅O₂ and ZrO₂ on one electrode, beyond the usual shift between those films, 30% of the barriers differed by over 0.25 eV (14% of their mean), and the worst by 2.5 eV, which can reverse the change on switching. So such a difference may come from the face that was found, and not from the film or electrode."], "members": [{"member": "in the outermost layer at the bottom face", "note": "There is one in 55 Å², and the emptied site is -0.5 Å above the bottom cation plane.", "r²SCAN+rVV10": 1.76, "PBEsol": 1.56, "LDA": 1.91, "RPBE": 1.08}, {"member": "in the outermost layer at the top face", "note": "There is one in 55 Å², and the emptied site is 16.8 Å above the bottom cation plane. It has doubts on a distorted electrode.", "r²SCAN+rVV10": 2.38, "PBEsol": 2.03, "LDA": 2.34, "RPBE": 1.62}], "agreement": {"margin": 0.05, "all methods": {"on_each_member's_sign": {"agree": 2, "disagree": 0}, "on_each_pair's_order": {"agree": 1, "disagree": 0}}, "PBEsol against r²SCAN+rVV10": {"on_each_member's_sign": {"agree": 2, "disagree": 0}, "on_each_pair's_order": {"agree": 1, "disagree": 0}, "mean_difference": -0.275, "mean_absolute_difference_as_percent_of_the_mean_size": 13.3, "mean_absolute_difference_in_changes_between_members_as_percent_of_their_mean_size": 24.2}, "LDA against r²SCAN+rVV10": {"on_each_member's_sign": {"agree": 2, "disagree": 0}, "on_each_pair's_order": {"agree": 1, "disagree": 0}, "mean_difference": 0.055, "mean_absolute_difference_as_percent_of_the_mean_size": 4.6, "mean_absolute_difference_in_changes_between_members_as_percent_of_their_mean_size": 30.6}, "RPBE against r²SCAN+rVV10": {"on_each_member's_sign": {"agree": 2, "disagree": 0}, "on_each_pair's_order": {"agree": 1, "disagree": 0}, "mean_difference": -0.72, "mean_absolute_difference_as_percent_of_the_mean_size": 34.8, "mean_absolute_difference_in_changes_between_members_as_percent_of_their_mean_size": 12.9}}}]}